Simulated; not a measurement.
{"property": "how strain changes a point defect's energies", "host": "polar orthorhombic HfO2", "formula": "HfO2", "defect": "Ta on a site of Hf paired with Y on a site of Hf", "symbol": "Ta_Hf–Y_Hf", "method": "Plane-wave PAW DFT, in a supercell of 144 sites with one k-point away from Γ, Gaussian smearing of 0.01 eV and no symmetry, at 0 K and without vibrations, dispersion or spin–orbit coupling. Each charge starts from its own lowest site, structure and spin, which a search of many sites, rebonded shapes and random moves had found in r²SCAN and HSE06, without strain and with an older build. HSE06 relaxed the atoms to 0.005 eV/Å without strain, and to 0.01 at each strain of the series. DD-r²SCAN and r²SCAN each moved the atoms again, without strain. Each method has its own lattice and elastic constants, and its cutoff's middle is 510 eV in HSE06, 570 eV in DD-r²SCAN and 570 eV in r²SCAN. DD-r²SCAN is a dielectric-dependent global hybrid on r²SCAN, whose 21.2% of exact exchange is the inverse of r²SCAN's optical permittivity. Each relaxed cell was searched for lower electronic states, with an open shell's net spin held. A strained one starts from the unstrained structure and magnetic order, so another form may come lower under strain. Dipoles come from the stress less the perfect supercell's, averaged over the defect's own symmetry. Charged formation energies have Kumagai and Oba's correction, with r²SCAN's static permittivity and its slope in the strain. Their dipoles take the band edge's own slope, in place of the program's estimated offset.", "known_error": "Against measurements, and as a share of their mean size, HSE06 missed the volumes of 12 dopants in Si, Ge, GaAs and diamond by 20% on average, the pressure shifts of 16 levels in Si, Ge, GaAs and InP by 19%, and the traceless dipoles of 6 defects in Si and diamond by 26%, with every clear sign right. Most of those levels' shifts are largely the band's own. No other host was checked, and so no oxide or nitride.", "definitions": "Strain and stress are positive in tension. The conventional cell's a lies along x and its b in the plane of x and y, and tensors are listed as xx, yy, zz, yz, xz and xy. The elastic dipole is minus the formation energy's slope in the strain, with the atoms' chemical potentials fixed. The relaxation volume is that energy's slope in the pressure, where 1 Å³ is 6.24 meV/GPa. It's the crystal's change of volume at a fixed number of sites. An atom's listed neighbours are only its nearest, and may leave out bonds that are over about a tenth longer. A charged defect's values depend on where its electrons go, and have the Fermi level tied to the valence band's top unless they name the conduction band. Where a strain splits either edge, dipoles and slopes take its mean, while the series takes the highest valence state and the lowest conduction one. Under biaxial strain the crystal is a film on the named plane with a free face, and under uniaxial stress a bar along the named direction with free sides, both by linear elasticity. The values hold only for the printed form and its copies under the host's symmetry. Any form on an unlike site or along an unlike bond wasn't strained, though it can lie close in energy and have slopes of the other sign.", "notes": ["By the search it can also take the charge -6, -5, -4 and -3, at which it wasn't strained.", "All the methods share a supercell and k-point that needn't have the host's symmetry. Where an unpaired electron has nearly equal orbitals to choose from, that can pick one or turn the dipole."], "host_crystal": {"space_group": "Pca2_1", "a_b_c_Å": {"HSE06": [5.245, 5.034, 5.061], "DD-r²SCAN": [5.226, 5.017, 5.043], "r²SCAN": [5.246, 5.03, 5.059]}, "volume_per_atom_Å3": {"HSE06": 11.14, "DD-r²SCAN": 11.02, "r²SCAN": 11.12}, "bulk_modulus_GPa": {"HSE06": 222, "DD-r²SCAN": 235, "r²SCAN": 223}, "elastic_constants_in_HSE06_GPa": {"C11": 384, "C12": 146, "C13": 108, "C22": 425, "C23": 134, "C33": 416, "C44": 100, "C55": 93, "C66": 137}, "band_gap_eV": {"HSE06": 6.09, "DD-r²SCAN": 6.9, "r²SCAN": 4.94}, "gap_under_pressure_meV_per_GPa": {"HSE06": 8.8, "DD-r²SCAN": 11.3, "r²SCAN": 11.1}, "dipole_to_add_per_unit_charge_for_the_conduction_band_in_HSE06_eV": [-0.1, 2.9, 3.4, 0.0, 0.0, 0.0]}, "states": [{"charge": 1, "net_spin_μB": 1, "structure_in_HSE06": {"point_group_within_0.04_Å": "1", "in_words": "One Y has 7 O at 2.18 to 2.36 Å, and lies on a site of Hf, which in the perfect crystal has 7 neighbours at a mean 2.15 Å. One Ta has 7 O at 1.92 to 2.25 Å, and lies on a site of Hf, which in the perfect crystal has 7 neighbours at a mean 2.15 Å. The largest moments, in μB, are 0.61 on O and 0.26 on O.", "nearest_atoms_Å": ["Ta 0.16 -1.34 -1.26", "Y -0.16 1.34 1.26", "O -0.69 0.24 -1.94", "O 0.68 -0.48 0.41", "O 1.12 -2.64 -2.47", "O -1.18 -2.32 -0.04", "O 1.86 -0.37 -1.93", "O 1.24 2.40 2.61", "O -1.42 -2.30 -2.49", "O 1.38 -2.75 -0.01", "O -2.00 0.30 0.49", "O -1.32 2.79 -0.03", "O 1.44 2.40 -0.02", "O -1.45 2.73 2.61", "O -0.92 0.21 3.19", "O -3.23 -0.30 3.08"]}, "Bader_charges_and_volumes_in_HSE06": "Y +2.28 e and 11.4 Å³; Ta +3.11 e and 8.9 Å³; the perfect host's Hf +2.78 e and 9.7 Å³; the perfect host's O -1.39 e and 11.9 Å³", "elastic_dipole_eV": {"HSE06": [3.7, 6.7, 7.3, 2.9, -2.3, -2.4], "DD-r²SCAN": [4.9, 6.3, 7.3, 2.4, -2.3, -3.3], "r²SCAN": [3.9, 7.1, 7.5, 2.9, -2.0, -1.1]}, "relaxation_volume_Å3": {"HSE06": 4.2, "DD-r²SCAN": 4.2, "r²SCAN": 4.4}, "relaxation_volume_with_the_Fermi_level_at_the_conduction_band_Å3": {"HSE06": 5.6, "DD-r²SCAN": 6.0, "r²SCAN": 6.2}, "slopes_of_the_formation_energy": {"meV_per_%_of_biaxial_strain": {"(0 0 1)": {"HSE06": -61, "DD-r²SCAN": -68, "r²SCAN": -64}}, "meV_per_%_of_strain_under_uniaxial_stress": {"[1 0 0]": {"HSE06": -5, "DD-r²SCAN": -17, "r²SCAN": -4}}}}, {"charge": 0, "net_spin_μB": 0, "structure_in_HSE06": {"point_group_within_0.1_Å": "1", "in_words": "One Y has 7 O at 2.19 to 2.35 Å, and lies on a site of Hf, which in the perfect crystal has 7 neighbours at a mean 2.15 Å. One Ta has 7 O at 1.92 to 2.24 Å, and lies on a site of Hf, which in the perfect crystal has 7 neighbours at a mean 2.15 Å.", "nearest_atoms_Å": ["Ta 0.16 -1.33 -1.29", "Y -0.16 1.33 1.29", "O -0.69 0.25 -1.96", "O 0.69 -0.47 0.38", "O 1.12 -2.63 -2.51", "O -1.17 -2.31 -0.07", "O 1.86 -0.37 -1.97", "O 1.26 2.42 2.58", "O -1.42 -2.28 -2.53", "O 1.38 -2.74 -0.04", "O -2.02 0.32 0.49", "O -0.79 0.33 3.22", "O -1.32 2.79 -0.05", "O -1.47 2.76 2.58", "O 1.44 2.42 -0.04"]}, "Bader_charges_and_volumes_in_HSE06": "Y +2.28 e and 11.4 Å³; Ta +3.10 e and 8.9 Å³", "elastic_dipole_eV": {"HSE06": [4.7, 5.0, 5.1, 2.6, -1.2, -0.8], "DD-r²SCAN": [5.0, 5.4, 5.5, 2.6, -1.4, -0.7], "r²SCAN": [5.1, 5.6, 5.6, 2.5, -1.2, -0.8]}, "relaxation_volume_Å3": {"HSE06": 3.6, "DD-r²SCAN": 3.6, "r²SCAN": 3.9}, "slopes_of_the_formation_energy": {"meV_per_%_of_biaxial_strain": {"(0 0 1)": {"HSE06": -68, "DD-r²SCAN": -71, "r²SCAN": -74}}, "meV_per_%_of_strain_under_uniaxial_stress": {"[1 0 0]": {"HSE06": -24, "DD-r²SCAN": -24, "r²SCAN": -25}}}}, {"charge": -1, "net_spin_μB": 1, "structure_in_HSE06": {"point_group_within_0.04_Å": "1", "in_words": "One Ta has 7 O at 1.95 to 2.28 Å, and lies on a site of Hf, which in the perfect crystal has 7 neighbours at a mean 2.15 Å. One Y has 7 O at 2.18 to 2.34 Å, and lies on a site of Hf, which in the perfect crystal has 7 neighbours at a mean 2.15 Å. The largest moments, in μB, are 0.72 on Ta.", "nearest_atoms_Å": ["Y 0.18 -1.34 1.27", "Ta -0.18 1.33 -1.27", "O -0.68 0.48 0.41", "O 0.74 -0.33 -2.02", "O -1.17 2.66 -2.55", "O -1.85 0.29 -2.06", "O 1.26 2.30 -0.02", "O -1.25 -2.42 2.57", "O 2.04 -0.33 0.48", "O -1.35 2.80 -0.02", "O 1.44 2.30 -2.56", "O 0.79 -0.34 3.21", "O 1.33 -2.80 -0.06", "O -1.42 -2.42 -0.06", "O 1.48 -2.77 2.56"]}, "Bader_charges_and_volumes_in_HSE06": "Ta +2.67 e and 10.4 Å³; Y +2.27 e and 11.4 Å³", "elastic_dipole_eV": {"HSE06": [4.2, 10.7, 9.7, -1.0, 1.4, 0.3], "DD-r²SCAN": [5.3, 11.8, 10.6, -1.0, 1.5, 0.3], "r²SCAN": [4.9, 11.3, 10.2, -1.0, 1.4, 0.4]}, "relaxation_volume_Å3": {"HSE06": 5.7, "DD-r²SCAN": 6.2, "r²SCAN": 6.2}, "relaxation_volume_with_the_Fermi_level_at_the_conduction_band_Å3": {"HSE06": 4.3, "DD-r²SCAN": 4.4, "r²SCAN": 4.4}, "slopes_of_the_formation_energy": {"meV_per_%_of_biaxial_strain": {"(0 0 1)": {"HSE06": -93, "DD-r²SCAN": -107, "r²SCAN": -101}}, "meV_per_%_of_strain_under_uniaxial_stress": {"[1 0 0]": {"HSE06": 5, "DD-r²SCAN": 2, "r²SCAN": 3}}}}], "levels": [{"transition": "(+1/0)", "notes": ["In r²SCAN it lies outside the gap."], "above_the_valence_band_eV": {"HSE06": 0.45, "DD-r²SCAN": 0.85, "r²SCAN": -0.12}, "growth_of_its_distance_from_the_valence_band_meV_per_GPa": {"HSE06": -4, "DD-r²SCAN": -4, "r²SCAN": -3}, "growth_of_its_distance_from_the_conduction_band_meV_per_GPa": {"HSE06": 12, "DD-r²SCAN": 15, "r²SCAN": 14}}, {"transition": "(0/-1)", "above_the_valence_band_eV": {"HSE06": 4.81, "DD-r²SCAN": 5.2, "r²SCAN": 4.09}, "growth_of_its_distance_from_the_valence_band_meV_per_GPa": {"HSE06": 13, "DD-r²SCAN": 16, "r²SCAN": 14}, "growth_of_its_distance_from_the_conduction_band_meV_per_GPa": {"HSE06": -5, "DD-r²SCAN": -5, "r²SCAN": -3}}], "agreement_of_the_methods": "Each of the defect's volumes and slopes has 3 methods. Of the 13 that aren't close to zero, they agree on every sign, and their range is a median 9% of the largest size. They agree on the order of the charges' volumes.", "series_in_HSE06": {"hydrostatic_pressure": {"volume_change_%": [-1.5, 0.0, 1.5], "pressure_GPa": [3.48, 0.0, -3.15], "band_gap_eV": [6.121, 6.085, 6.062], "charge_+1": {"change_in_formation_energy_meV": [82, 0, -90], "the_same_at_the_conduction_band_meV": [118, 0, -113], "mean_distance_from_Y_to_its_7_nearest_O_Å": [2.259, 2.272, 2.284], "mean_distance_from_Ta_to_its_5_nearest_O_Å": [2.001, 2.003, 2.004]}, "charge_0": {"change_in_formation_energy_meV": [72, 0, -77], "mean_distance_from_Y_to_its_7_nearest_O_Å": [2.258, 2.27, 2.283], "mean_distance_from_Ta_to_its_5_nearest_O_Å": [2.002, 2.003, 2.003]}, "charge_-1": {"change_in_formation_energy_meV": [124, 0, -115], "mean_distance_from_Ta_to_its_5_nearest_O_Å": [2.065, 2.07, 2.074], "mean_distance_from_Y_to_its_7_nearest_O_Å": [2.256, 2.268, 2.281]}, "(+1/0)_above_the_valence_band_eV": [0.444, 0.454, 0.467], "(0/-1)_above_the_valence_band_eV": [4.865, 4.813, 4.775]}, "biaxial_strain_on_(0 0 1)": {"strain_%": [-2.0, -1.0, 0.0, 1.0, 2.0], "stress_GPa": [-10.51, -5.04, 0.0, 4.52, 8.34], "volume_change_per_unit_strain": 1.42, "band_gap_eV": [6.093, 6.098, 6.085, 6.081, 6.102], "rise_of_the_valence_top_beyond_its_mean_slope_meV": [17, -2, 0, -3, -18], "charge_+1": {"change_in_formation_energy_meV": [125, 55, 0, -66, -152], "the_same_at_the_conduction_band_meV": [132, 68, 0, -71, -135], "mean_distance_from_Y_to_its_7_nearest_O_Å": [2.249, 2.26, 2.272, 2.283, 2.293], "mean_distance_from_Ta_to_its_5_nearest_O_Å": [1.998, 2.001, 2.003, 2.003, 2.001]}, "charge_0": {"change_in_formation_energy_meV": [120, 64, 0, -72, -158], "mean_distance_from_Y_to_its_7_nearest_O_Å": [2.248, 2.259, 2.27, 2.282, 2.295], "mean_distance_from_Ta_to_its_5_nearest_O_Å": [1.999, 2.002, 2.003, 2.003, 1.998]}, "charge_-1": {"change_in_formation_energy_meV": [161, 93, 0, -91, -171], "mean_distance_from_Ta_to_its_5_nearest_O_Å": [2.059, 2.065, 2.07, 2.073, 2.073], "mean_distance_from_Y_to_its_7_nearest_O_Å": [2.246, 2.257, 2.268, 2.28, 2.291]}, "(+1/0)_above_the_valence_band_eV": [0.449, 0.462, 0.454, 0.448, 0.448], "(0/-1)_above_the_valence_band_eV": [4.855, 4.843, 4.813, 4.795, 4.8]}, "uniaxial_stress_along_[1 0 0]": {"strain_%": [-1.0, 0.0, 1.0], "stress_GPa": [-3.36, 0.0, 3.11], "volume_change_per_unit_strain": 0.54, "band_gap_eV": [6.071, 6.085, 6.102], "charge_+1": {"change_in_formation_energy_meV": [-1, 0, -10], "the_same_at_the_conduction_band_meV": [-16, 0, 7], "mean_distance_from_Y_to_its_7_nearest_O_Å": [2.269, 2.272, 2.273], "mean_distance_from_Ta_to_its_5_nearest_O_Å": [2.003, 2.003, 2.002]}, "charge_0": {"change_in_formation_energy_meV": [22, 0, -26], "mean_distance_from_Y_to_its_7_nearest_O_Å": [2.266, 2.27, 2.275], "mean_distance_from_Ta_to_its_5_nearest_O_Å": [2.005, 2.003, 2.001]}, "charge_-1": {"change_in_formation_energy_meV": [-6, 0, 6], "mean_distance_from_Ta_to_its_5_nearest_O_Å": [2.069, 2.07, 2.07], "mean_distance_from_Y_to_its_7_nearest_O_Å": [2.264, 2.268, 2.272]}, "(+1/0)_above_the_valence_band_eV": [0.477, 0.454, 0.438], "(0/-1)_above_the_valence_band_eV": [4.785, 4.813, 4.845]}}, "run_times": ["HSE06 relaxation and search for lower states of the perfect supercell, in the DFT code (144 atoms): 43 s on one H200.", "HSE06 relaxation and search for lower states, in the DFT code, 3 runs (144 atoms): 41 to 52 s each on one H100.", "HSE06 relaxations and searches for lower states under strain of the perfect supercell, in the DFT code, 3 runs (144 atoms): 71 to 142 s each on one H200.", "HSE06 relaxations and searches for lower states under strain, in the DFT code, 3 runs (144 atoms): 278 to 389 s each on one H100.", "DD-r²SCAN relaxation and search for lower states of the perfect supercell, in the DFT code (144 atoms): 57 s on one H100.", "DD-r²SCAN relaxation and search for lower states, in the DFT code, 3 runs (144 atoms): 59 to 79 s each on one H100.", "r²SCAN relaxation and search for lower states of the perfect supercell, in the DFT code (144 atoms): 171 s on 16 vCPUs (AMD EPYC).", "r²SCAN relaxation and search for lower states, in the DFT code, 3 runs (144 atoms): 226 to 452 s each on 16 vCPUs (Intel Xeon 6975P-C, Intel Xeon Platinum 8488C)."]}